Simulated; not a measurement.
{"material": "I4/mmm TaNi₂(110) on Pm-3m ScF₃(110)", "family": "metals on semiconductors and insulators", "design": {"substrate": "ScF3", "film": "TaNi2", "fit": 1}, "method": "One abrupt interface between two stoichiometric slabs in vacuum, at 0 K, with the film strained to the substrate. Indices are on the axes of each space group's standard setting. Each crystal was relaxed beforehand in r²SCAN+rVV10 in VASP. The learned potential PET-MAD ranked its faces and endings, and with D3 chose the arrangement, and but for magnetic metals and some other magnets set the film's thinning and inner displacements and each slab's far face, which DFT holds as they are. r²SCAN+rVV10 in our DFT code (PAW, 480 eV, dipole correction) relaxed up to 6 Å on each side of the interface, and the same atoms of each slab alone, for up to three pairs of endings. The values are those of the pair with the highest work of separation less the cost of its two cuts, which is the potential's less what the bare slabs gain in DFT. Band edges are those of the unstrained bulk crystals in HSE06, plus any spin–orbit shift from r²SCAN in VASP, lined up by the atoms' potentials in each slab's middle, and followed to the interface along any field there.", "check_against_measurements": {"summary": "The barriers were compared with published measurements on 249 pairs, whatever face was measured and with a pair's two barriers related by its measured gap, and were 0.45 eV off for electrons and 0.53 for holes (root mean square), with the largest misses on wide gaps. Their differences between two substrates under one metal beat predicting none, though for electrons only narrowly without the gaps of over 5 eV, but those between two metals on one substrate didn't: they were 0.44 eV off against 0.38, though 70% of those measured at 0.2 eV or more had the right sign. The works were compared with those of 62 pairs, mostly from liquid drops on ceramics or glass and then raised by 28% (the median by which the solid metals' calculated surface energies exceed their liquids' measured surface tensions), and were 0.76 J/m² too high on average, most of all on nitrides, SiC and diamond, and their differences were worse than predicting none (1.04 against 0.54 J/m²). The dipole is unchecked. Where two metals' barriers were calculated to differ by 0.65 eV or more, the measured difference was typically a third of that, so a ranking of metals is the calculation's, and may not hold in real contacts. The 25 electron barriers that were calculated at 0.6 eV or less, with 1.5 eV or more for holes, were 0.5 eV too low on average. About a fifth of the library was added after this comparison: most of its magnets, ordered alloys and semimetals, every crystal of over 24 atoms, and those with Pr, Nd or a noble gas. Eleven electron barriers with those metals, seven of them Cr's, were then 0.77 eV off, or 0.43 without Cr on BN, which was 2.2 eV too low. Three more were stopped unfinished.", "properties": {"electron barrier": {"bar": "missed, with an error in a change of substrate of 0.63 eV, against a bar of 0.40 and 1.31 for predicting no change", "least_change_taken_as_resolved": "0.65 eV"}, "hole barrier": {"bar": "missed, with an error in a change of substrate of 0.80 eV, against a bar of 0.40 and 1.71 for predicting no change", "least_change_taken_as_resolved": "0.8 eV"}}, "failed": {"a barrier's change between two metals on one substrate": "an error of 0.44 eV, against a bar of 0.40 and 0.38 for predicting no change", "work of separation": "an error in a change of 1.04 J/m², against a bar of 0.45 and 0.54 for predicting no change"}}, "known_limit": "Against measurements of liquid metals on crystals with a gap, this method's works of separation did worse than predicting no change. They are those of ideal, clean faces, and can be many times the measured ones, above all on diamond, SiC and nitrides.", "warnings": ["Nothing tests how far the two crystals would react in time, or whether this interface could be grown. Other faces, endings or oxygen contents can give very different values."], "caution": "Some of these results are doubtful; see the notes after them.", "substrate": {"formula": "ScF3", "space_group": "Pm-3m", "lattice_lengths_A": [4.032, 4.032, 4.032], "face": "(110)", "cells_in_the_ending": 1, "outer_planes_before_relaxing": "F, ScF at 1.4 Å, F₂ at 2.9 Å (the cut goes through a plane of F₂, and leaves it partly filled, with F)", "on_the_relaxed_bare_face": "each element's outermost atom lies at a depth of 0.0 Å for F and 1.8 Å for Sc", "hse06_gap_eV": 8.79, "r2scan_rvv10_gap_without_spin_orbit_coupling_eV": 6.98, "spin_orbit_coupling_included": false, "bare_ionisation_energy_eV": 12.95, "bare_electron_affinity_eV": 4.16}, "film": {"formula": "TaNi2", "space_group": "I4/mmm", "lattice_lengths_A": [3.135, 3.135, 7.807], "face": "(110)", "cells_in_the_ending": 1, "outer_planes_before_relaxing": "TaNi₂, TaNi₂ at 2.2 Å", "on_the_relaxed_bare_face": "each element's outermost atom lies at a depth of 0.0 Å for Ta and 0.1 Å for Ni", "note": "The lattice lengths are the unstrained crystal's, and the bare levels the strained film's.", "bare_work_function_eV": 4.79}, "fit": "5 cells of TaNi₂(110) on 4 of ScF₃(110), with [001] along [001], in 91.9 Å² and 202 atoms; the film is strained by +3.3% and +2.9% in the plane and −1.7% along its normal", "values": {"electron_barrier_eV": 2.58, "hole_barrier_eV": 6.22, "work_of_separation_J_per_m2": 1.3, "shortest_distance_across_A": 1.97, "interface_dipole_eV": -1.95}, "standard_errors": {}, "definitions": {"electron_barrier_eV": "The substrate's conduction edge less the Fermi level.", "hole_barrier_eV": "The Fermi level less the substrate's valence edge.", "work_of_separation_J_per_m2": "The energy to part the interface into two relaxed slabs, with the film still strained.", "shortest_distance_across_A": "The shortest distance between an atom of the substrate and one of the film.", "interface_dipole_eV": "How far joining raises the film's levels against the substrate's, from where a common vacuum level puts them."}, "search": ["the learned potential PET-MAD, with D3's dispersion, relaxed 32 placings, and has a work of separation of 1.35 J/m² for this one", "ScF₃ ends, before relaxing and in one cell of its face, in F, ScF at 1.4 Å, F₂ at 2.9 Å (the cut goes through a plane of F₂, and leaves it partly filled, with F)", "TaNi₂ ends, before relaxing and in one cell of its face, in TaNi₂, TaNi₂ at 2.2 Å"], "other_endings": [], "bonding": "shortest distance across 1.97 Å (Ta–F, the film's atom first); contacts within 1.17 times their covalent radii and 0.7 Å of both atoms' shortest: Ta–F 6.5 per nm² at 1.97–2.10 Å, Ni–Sc 6.5 per nm² at 2.70–3.17 Å", "structure": {"cell_A": [[-8.063, 0.0, 0.0], [-4.032, -11.403, 0.0], [0.0, 0.0, 44.8]], "symbols": "F Sc F F F Sc F F F Sc F F F Sc F F F Sc F F F Sc F F F Sc F F F Sc F F F Sc F F F Sc F F F Sc F F F Sc F F F Sc F F F Sc F F F Sc F F F Sc F F F Sc F F F Sc F F F Sc F F F Sc F F F Sc F F F Sc F F F Sc F F F Sc F F F Sc F F F Sc F F F Sc F F F Sc F F Ta Ni Ni Ta Ni Ni Ta Ni Ni Ta Ni Ni Ta Ni Ni Ta Ni Ni Ta Ni Ni Ta Ni Ni Ta Ni Ni Ta Ni Ni Ta Ni Ni Ta Ni Ni Ta Ni Ni Ta Ni Ni Ta Ni Ni Ta Ni Ni Ta Ni Ni Ta Ni Ni Ta Ni Ni Ta Ni Ni Ta Ni Ni Ta Ni Ni Ta Ni Ni Ta Ni Ni Ta Ni Ni Ta Ni Ni Ta Ni Ni Ta Ni Ni Ta Ni Ni Ta Ni Ni", "substrate_atoms": 112, "positions_from_the_learned_potential_A": [[-8.06, -4.98, 6.51], [-8.06, -5.69, 8.2], [-6.04, -5.94, 8.22], [-8.06, -1.62, 9.43], [-8.06, -4.32, 9.6], [-8.06, -2.85, 10.99], [-6.04, -2.85, 11.01], [-8.06, -4.28, 12.4], [-8.06, -1.43, 12.4], [-8.06, -5.7, 13.83], [-6.05, -5.7, 13.83], [-8.06, -1.43, 15.25], [-8.06, -4.28, 15.25], [-8.06, -2.85, 16.68], [-6.05, -2.85, 16.68], [-8.06, -4.28, 18.1], [-8.06, -1.43, 18.1], [-8.06, -5.7, 19.53], [-6.05, -5.7, 19.53], [-8.06, -1.43, 20.96], [-8.06, -4.28, 20.96], [-8.11, -2.85, 22.31], [-6.06, -2.9, 22.5], [-8.63, -4.36, 23.58], [-8.39, -1.54, 23.84], [-7.97, -5.51, 24.99], [-6.15, -5.42, 24.19], [-7.35, -3.5, 25.68], [-4.03, -4.98, 6.51], [-4.03, -5.69, 8.2], [-10.07, -5.94, 8.22], [-4.03, -1.62, 9.43], [-4.03, -4.32, 9.6], [-4.03, -2.85, 10.99], [-2.01, -2.85, 11.01], [-4.03, -4.28, 12.4], [-4.03, -1.43, 12.4], [-4.03, -5.7, 13.83], [-2.02, -5.7, 13.83], [-4.03, -1.43, 15.25], [-4.03, -4.28, 15.25], [-4.03, -2.85, 16.68], [-2.02, -2.85, 16.68], [-4.03, -4.28, 18.1], [-4.03, -1.43, 18.1], [-4.03, -5.7, 19.53], [-2.02, -5.7, 19.53], [-4.03, -1.43, 20.96], [-4.03, -4.28, 20.96], [-4.01, -2.87, 22.33], [-2.03, -2.76, 22.08], [-3.67, -4.43, 23.6], [-3.69, -1.6, 23.88], [-4.34, -5.65, 25.0], [-2.07, -5.53, 25.48], [-4.84, -3.58, 25.67], [-8.06, -10.69, 6.51], [-8.06, -11.39, 8.2], [-2.01, -0.23, 8.22], [-8.06, -7.32, 9.43], [-8.06, -10.02, 9.6], [-8.06, -8.55, 10.99], [-6.04, -8.55, 11.01], [-8.06, -9.98, 12.4], [-8.06, -7.13, 12.4], [-4.03, 0.0, 13.83], [-2.02, 0.0, 13.83], [-8.06, -7.13, 15.25], [-8.06, -9.98, 15.25], [-8.06, -8.55, 16.68], [-6.05, -8.55, 16.68], [-8.06, -9.98, 18.1], [-8.06, -7.13, 18.1], [-4.03, 0.0, 19.53], [-2.02, 0.0, 19.53], [-8.06, -7.13, 20.96], [-8.06, -9.98, 20.96], [-8.04, -8.54, 22.37], [-6.03, -8.42, 22.44], [-7.86, -10.0, 23.83], [-8.23, -7.19, 23.94], [-4.25, -0.11, 25.03], [-2.01, -0.38, 25.43], [-5.67, -7.52, 25.49], [-4.03, -10.69, 6.51], [-12.09, -11.39, 8.2], [-6.04, -0.23, 8.22], [-4.03, -7.32, 9.43], [-4.03, -10.02, 9.6], [-4.03, -8.55, 10.99], [-10.08, -8.55, 11.01], [-4.03, -9.98, 12.4], [-4.03, -7.13, 12.4], [0.0, 0.0, 13.83], [-6.05, 0.0, 13.83], [-4.03, -7.13, 15.25], [-4.03, -9.98, 15.25], [-4.03, -8.55, 16.68], [-10.08, -8.55, 16.68], [-4.03, -9.98, 18.1], [-4.03, -7.13, 18.1], [0.0, 0.0, 19.53], [-6.05, 0.0, 19.53], [-4.03, -7.13, 20.96], [-4.03, -9.98, 20.96], [-4.01, -8.54, 22.35], [-10.06, -8.72, 22.44], [-4.2, -9.98, 23.85], [-3.74, -7.15, 23.82], [-7.79, -0.09, 25.02], [-6.03, -0.8, 24.38], [-10.06, -10.09, 25.48], [-10.06, -7.56, 38.29], [-4.72, -7.56, 38.25], [-3.31, -5.28, 38.25], [-2.0, -5.28, 36.18], [-4.72, -5.28, 36.19], [-3.32, -7.56, 36.18], [-10.06, -7.56, 34.0], [-4.7, -7.57, 34.0], [-3.33, -5.26, 34.0], [-2.0, -5.38, 31.86], [-4.69, -5.49, 31.86], [-3.35, -7.77, 31.85], [-10.05, -7.54, 29.71], [-4.72, -7.44, 29.68], [-3.31, -5.14, 29.75], [-2.01, -5.46, 27.55], [-4.65, -5.55, 27.73], [-3.31, -7.76, 27.67], [-6.03, -9.84, 38.29], [-8.75, -9.84, 38.25], [-7.34, -7.56, 38.25], [-6.03, -7.56, 36.18], [-8.75, -7.57, 36.19], [-7.35, -9.84, 36.18], [-6.03, -9.84, 34.0], [-8.73, -9.85, 34.0], [-7.36, -7.55, 34.0], [-6.03, -7.66, 31.84], [-8.71, -7.78, 31.86], [-7.37, -10.06, 31.86], [-6.03, -9.81, 29.7], [-8.74, -9.71, 29.72], [-7.36, -7.42, 29.7], [-6.02, -7.71, 27.42], [-8.71, -7.77, 27.64], [-7.39, -10.01, 27.67], [-2.0, -3.0, 38.29], [-4.72, -3.0, 38.25], [-3.31, -0.72, 38.25], [-2.0, -0.72, 36.18], [-4.72, -0.72, 36.19], [-3.32, -3.0, 36.18], [-2.0, -3.0, 34.0], [-4.7, -3.01, 34.0], [-3.33, -0.7, 34.0], [-2.0, -0.84, 31.83], [-4.69, -0.93, 31.84], [-3.36, -3.2, 31.81], [-2.0, -2.97, 29.62], [-4.73, -2.89, 29.57], [-3.32, -0.58, 29.67], [-2.0, -0.78, 27.46], [-4.68, -0.94, 27.6], [-3.32, -3.16, 27.59], [-6.03, -0.72, 38.29], [-0.69, -0.72, 38.25], [-11.37, -9.84, 38.25], [-10.06, -9.84, 36.18], [-4.72, -9.85, 36.19], [-7.35, -0.72, 36.18], [-6.03, -0.72, 34.0], [-0.67, -0.73, 34.0], [-11.39, -9.83, 34.0], [-10.06, -9.95, 31.86], [-4.68, -10.06, 31.86], [-7.37, -0.93, 31.84], [-6.03, -0.71, 29.69], [-0.68, -0.58, 29.68], [-11.37, -9.71, 29.72], [-10.05, -9.96, 27.52], [-4.66, -10.03, 27.69], [-7.38, -0.93, 27.61], [-6.03, -5.28, 38.29], [-8.75, -5.28, 38.25], [-7.34, -3.0, 38.25], [-6.03, -3.0, 36.18], [-8.75, -3.0, 36.19], [-7.35, -5.28, 36.18], [-6.03, -5.28, 34.0], [-8.73, -5.29, 34.0], [-7.36, -2.98, 34.0], [-6.03, -3.1, 31.82], [-8.71, -3.2, 31.81], [-7.37, -5.49, 31.86], [-6.04, -5.23, 29.7], [-8.74, -5.13, 29.73], [-7.34, -2.87, 29.58], [-6.04, -3.16, 27.28], [-8.75, -3.17, 27.58], [-7.42, -5.59, 27.68]], "relaxed_positions_A": [[-8.06, -4.98, 6.51], [-8.06, -5.69, 8.2], [-6.04, -5.94, 8.22], [-8.06, -1.62, 9.43], [-8.06, -4.32, 9.6], [-8.06, -2.85, 10.99], [-6.04, -2.85, 11.01], [-8.06, -4.28, 12.4], [-8.06, -1.43, 12.4], [-8.06, -5.7, 13.83], [-6.05, -5.7, 13.83], [-8.06, -1.43, 15.25], [-8.06, -4.28, 15.25], [-8.06, -2.85, 16.68], [-6.05, -2.85, 16.68], [-8.06, -4.28, 18.1], [-8.06, -1.43, 18.1], [-8.06, -5.7, 19.53], [-6.05, -5.7, 19.53], [-8.06, -1.43, 20.96], [-8.06, -4.28, 20.96], [-8.11, -2.86, 22.34], [-6.06, -2.9, 22.47], [-8.61, -4.36, 23.57], [-8.4, -1.54, 23.83], [-7.93, -5.5, 25.02], [-6.13, -5.41, 24.15], [-7.29, -3.52, 25.65], [-4.03, -4.98, 6.51], [-4.03, -5.69, 8.2], [-10.07, -5.94, 8.22], [-4.03, -1.62, 9.43], [-4.03, -4.32, 9.6], [-4.03, -2.85, 10.99], [-2.01, -2.85, 11.01], [-4.03, -4.28, 12.4], [-4.03, -1.43, 12.4], [-4.03, -5.7, 13.83], [-2.02, -5.7, 13.83], [-4.03, -1.43, 15.25], [-4.03, -4.28, 15.25], [-4.03, -2.85, 16.68], [-2.02, -2.85, 16.68], [-4.03, -4.28, 18.1], [-4.03, -1.43, 18.1], [-4.03, -5.7, 19.53], [-2.02, -5.7, 19.53], [-4.03, -1.43, 20.96], [-4.03, -4.28, 20.96], [-4.01, -2.88, 22.36], [-2.03, -2.77, 22.05], [-3.68, -4.43, 23.59], [-3.69, -1.59, 23.87], [-4.35, -5.66, 25.02], [-2.07, -5.47, 25.44], [-4.81, -3.62, 25.71], [-8.06, -10.69, 6.51], [-8.06, -11.39, 8.2], [-2.01, -0.23, 8.22], [-8.06, -7.32, 9.43], [-8.06, -10.02, 9.6], [-8.06, -8.55, 10.99], [-6.04, -8.55, 11.01], [-8.06, -9.98, 12.4], [-8.06, -7.13, 12.4], [-4.03, 0.0, 13.83], [-2.02, 0.0, 13.83], [-8.06, -7.13, 15.25], [-8.06, -9.98, 15.25], [-8.06, -8.55, 16.68], [-6.05, -8.55, 16.68], [-8.06, -9.98, 18.1], [-8.06, -7.13, 18.1], [-4.03, 0.0, 19.53], [-2.02, 0.0, 19.53], [-8.06, -7.13, 20.96], [-8.06, -9.98, 20.96], [-8.05, -8.53, 22.4], [-6.03, -8.42, 22.4], [-7.85, -10.01, 23.8], [-8.23, -7.17, 23.91], [-4.28, -0.1, 25.02], [-2.01, -0.38, 25.39], [-5.7, -7.53, 25.44], [-4.03, -10.69, 6.51], [-12.09, -11.39, 8.2], [-6.04, -0.23, 8.22], [-4.03, -7.32, 9.43], [-4.03, -10.02, 9.6], [-4.03, -8.55, 10.99], [-10.08, -8.55, 11.01], [-4.03, -9.98, 12.4], [-4.03, -7.13, 12.4], [0.0, 0.0, 13.83], [-6.05, 0.0, 13.83], [-4.03, -7.13, 15.25], [-4.03, -9.98, 15.25], [-4.03, -8.55, 16.68], [-10.08, -8.55, 16.68], [-4.03, -9.98, 18.1], [-4.03, -7.13, 18.1], [0.0, 0.0, 19.53], [-6.05, 0.0, 19.53], [-4.03, -7.13, 20.96], [-4.03, -9.98, 20.96], [-4.01, -8.54, 22.38], [-10.06, -8.71, 22.39], [-4.21, -9.98, 23.81], [-3.74, -7.14, 23.81], [-7.79, -0.09, 25.02], [-6.04, -0.76, 24.27], [-10.06, -10.09, 25.43], [-10.07, -7.6, 38.29], [-4.72, -7.6, 38.25], [-3.32, -5.31, 38.25], [-2.01, -5.32, 36.18], [-4.72, -5.32, 36.19], [-3.32, -7.59, 36.18], [-10.07, -7.6, 34.01], [-4.71, -7.61, 34.0], [-3.34, -5.3, 34.01], [-2.0, -5.37, 31.84], [-4.7, -5.46, 31.86], [-3.35, -7.74, 31.86], [-10.06, -7.57, 29.7], [-4.74, -7.48, 29.67], [-3.31, -5.19, 29.71], [-2.01, -5.47, 27.51], [-4.66, -5.59, 27.72], [-3.32, -7.76, 27.67], [-6.04, -9.88, 38.29], [-8.76, -9.88, 38.25], [-7.35, -7.59, 38.25], [-6.04, -7.6, 36.18], [-8.75, -7.6, 36.19], [-7.35, -9.87, 36.18], [-6.04, -9.88, 34.01], [-8.74, -9.89, 34.0], [-7.37, -7.58, 34.01], [-6.03, -7.66, 31.83], [-8.72, -7.75, 31.87], [-7.37, -10.03, 31.86], [-6.03, -9.85, 29.69], [-8.76, -9.78, 29.69], [-7.34, -7.49, 29.69], [-6.02, -7.76, 27.37], [-8.72, -7.76, 27.64], [-7.38, -10.0, 27.66], [-2.01, -3.04, 38.29], [-4.72, -3.04, 38.25], [-3.32, -0.75, 38.25], [-2.01, -0.76, 36.18], [-4.72, -0.76, 36.19], [-3.32, -3.03, 36.18], [-2.01, -3.04, 34.01], [-4.71, -3.05, 34.0], [-3.34, -0.74, 34.01], [-2.01, -0.83, 31.83], [-4.7, -0.9, 31.84], [-3.35, -3.17, 31.82], [-2.01, -3.0, 29.62], [-4.75, -2.93, 29.58], [-3.31, -0.66, 29.65], [-2.0, -0.77, 27.43], [-4.7, -0.86, 27.59], [-3.32, -3.14, 27.6], [-6.04, -0.76, 38.29], [-0.69, -0.76, 38.25], [-11.38, -9.87, 38.25], [-10.07, -9.88, 36.18], [-4.72, -9.88, 36.19], [-7.35, -0.75, 36.18], [-6.04, -0.75, 34.01], [-0.67, -0.77, 34.0], [-11.4, -9.86, 34.01], [-10.07, -9.95, 31.84], [-4.7, -10.03, 31.86], [-7.38, -0.9, 31.84], [-6.04, -0.75, 29.67], [-0.7, -0.65, 29.66], [-11.36, -9.78, 29.69], [-10.06, -9.95, 27.48], [-4.67, -10.02, 27.67], [-7.38, -0.86, 27.59], [-6.04, -5.32, 38.29], [-8.76, -5.32, 38.25], [-7.35, -3.03, 38.25], [-6.04, -3.04, 36.18], [-8.75, -3.04, 36.19], [-7.35, -5.31, 36.18], [-6.04, -5.32, 34.01], [-8.74, -5.33, 34.0], [-7.37, -3.02, 34.01], [-6.04, -3.1, 31.82], [-8.72, -3.17, 31.82], [-7.38, -5.45, 31.85], [-6.05, -5.26, 29.68], [-8.76, -5.19, 29.69], [-7.33, -2.93, 29.59], [-6.05, -3.11, 27.3], [-8.75, -3.15, 27.6], [-7.42, -5.62, 27.67]], "largest_force_eV_per_A": 0.052}, "notes_on_the_results": {"warnings": ["ScF₃'s bare levels, and so the dipole, are those of its partly filled plane, and may be far from a real surface's. So may the line-up, where the crystals hardly bond.", "The joined cell has rearranged, moving an atom of F in ScF₃ by 3.6 Å, and another search could end elsewhere.", "Alone, the slab of ScF₃ has rearranged, moving an atom of F by 1.6 Å. Its bare levels are that slab's, and the work is measured against it."]}, "run_times": ["structure search with the learned potential PET-MAD and D3 (202 atoms): 710 s on 16 vCPUs (AMD EPYC).", "r²SCAN+rVV10 potentials and edges of a bulk crystal in our DFT code (4 atoms): 6 s on 16 vCPUs (AMD EPYC).", "HSE06 band edges of a bulk crystal in our DFT code (4 atoms): 5 s on 16 vCPUs (AMD EPYC).", "r²SCAN+rVV10 relaxation of a slab in our DFT code, 3 runs (90 to 202 atoms): 104 to 1,000 s each on 16 vCPUs (AMD EPYC).", "r²SCAN+rVV10 single point of a slab in our DFT code (202 atoms): 512 s on 60 vCPUs (Intel Xeon).", "r²SCAN+rVV10 single point of a slab in our DFT code, 2 runs (90 to 112 atoms): 101 to 155 s each on 16 vCPUs (AMD EPYC, Intel Xeon)."]}